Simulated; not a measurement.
{"material": "amorphous Si₇₀Ta₃₀ oxynitride with 19% N", "family": "silicate, aluminate and oxynitride glasses", "design": {"Al": 0, "Mg": 0, "Sr": 0, "La": 0, "Y": 0, "Sc": 0, "Ta": 30, "Ti": 0, "nitrogen": 19}, "nominal_atomic_percent": {"Si": 23.62, "Ta": 10.12, "O": 53.67, "N": 12.59}, "method": "One small cell of this glass, which a learned potential quenched from the melt. r²SCAN in the DFT code relaxed the atoms without spin, in a cell whose volume the potential had set, and HSE06 was run on the result. A gap lies between a cell's highest filled and lowest empty levels at Γ, so tail and defect states count. The formation energy is from the elements' crystals and O₂ and N₂ molecules, with no correction. The quench is many orders of magnitude faster than any real melt's, and the glass has no hydrogen or pores, so a deposited film may be denser or lighter. This composition may crystallise, unmix or lose nitrogen when it is really melted.", "check_against_measurements": "None of these values has been checked against measurements.", "atoms_in_the_cell": {"N": 10, "O": 43, "Si": 19, "Ta": 8}, "shows_crystalline_order": false, "formation_energy_ev_per_atom": -2.497, "r2scan_gap_ev": 2.937, "hse06_gap_ev": 3.866, "relaxation": {"converged": true, "steps": 11, "energy_change_ev": -0.291, "largest_force_left_ev_per_angstrom": 0.043}, "structure_from_the_learned_potential": {"cubic_cell_side_angstrom": 10.596, "positions_angstrom": {"N": [[9.538, 2.826, 4.891], [8.76, 8.116, 4.307], [6.022, 6.001, 4.325], [6.561, 3.021, 0.532], [9.236, 5.559, 3.903], [2.459, 2.151, 8.528], [7.647, 7.85, 8.708], [2.679, 4.693, 7.158], [1.217, 8.034, 10.365], [2.338, 10.446, 6.895]], "O": [[4.751, 1.066, 6.434], [8.24, 9.699, 6.598], [1.615, 10.561, 9.795], [5.236, 3.954, 2.727], [0.183, 5.867, 0.927], [8.052, 2.252, 7.361], [9.233, 0.208, 4.374], [1.947, 5.729, 9.381], [5.669, 2.667, 8.421], [7.117, 1.521, 5.005], [3.406, 0.242, 4.365], [3.53, 4.638, 4.538], [0.873, 3.576, 10.59], [0.971, 4.489, 5.11], [8.225, 2.014, 2.573], [9.098, 10.095, 9.083], [8.85, 1.742, 10.536], [8.986, 4.028, 1.043], [4.272, 3.507, 0.074], [5.513, 8.67, 10.449], [0.16, 1.035, 7.653], [4.528, 8.4, 3.892], [5.692, 3.661, 5.51], [4.113, 6.951, 6.119], [5.063, 0.834, 10.295], [8.488, 6.044, 6.814], [1.841, 7.787, 7.287], [5.659, 5.738, 0.78], [7.386, 10.318, 0.49], [10.588, 3.792, 7.83], [6.548, 10.257, 8.553], [6.538, 7.943, 5.736], [2.552, 2.382, 5.617], [2.704, 9.533, 2.175], [10.01, 6.334, 9.006], [10.075, 10.295, 0.951], [7.424, 5.484, 9.262], [8.15, 7.328, 1.4], [0.323, 8.303, 2.339], [0.374, 3.825, 2.666], [2.125, 8.664, 4.746], [0.009, 9.173, 6.028], [4.678, 6.606, 8.849]], "Si": [[2.456, 4.021, 5.593], [8.887, 0.122, 10.568], [8.487, 1.648, 4.138], [1.69, 0.672, 8.333], [8.488, 6.403, 8.436], [5.208, 7.396, 4.993], [10.576, 4.246, 1.152], [1.588, 9.03, 6.239], [0.65, 6.556, 10.055], [5.123, 4.553, 4.234], [8.114, 2.666, 1.061], [9.198, 9.458, 5.292], [3.237, 0.903, 5.85], [6.064, 10.158, 10.128], [3.191, 9.352, 3.722], [5.368, 2.424, 9.999], [5.416, 4.165, 1.125], [7.916, 9.428, 8.157], [10.298, 4.203, 4.123]], "Ta": [[7.849, 6.557, 5.085], [9.806, 2.425, 6.869], [1.236, 9.478, 0.837], [6.206, 2.224, 6.588], [1.669, 3.768, 8.798], [3.158, 6.473, 7.68], [9.455, 7.219, 2.622], [6.199, 6.913, 9.933]]}}, "structure_relaxed_by_dft": {"cubic_cell_side_angstrom": 10.596, "positions_angstrom": {"N": [[9.571, 2.795, 4.896], [8.72, 8.086, 4.3], [5.998, 5.995, 4.352], [6.58, 2.987, 0.549], [9.205, 5.523, 3.892], [2.389, 2.169, 8.49], [7.63, 7.862, 8.689], [2.683, 4.703, 7.154], [1.261, 8.049, 10.395], [2.288, 10.464, 6.857]], "O": [[4.714, 1.073, 6.385], [8.226, 9.732, 6.577], [1.558, 10.589, 9.753], [5.256, 3.903, 2.754], [0.174, 5.897, 0.966], [8.022, 2.327, 7.387], [9.227, 0.18, 4.357], [1.981, 5.793, 9.396], [5.64, 2.654, 8.424], [7.138, 1.561, 5.024], [3.38, 0.23, 4.344], [3.525, 4.655, 4.519], [0.867, 3.597, 10.588], [0.969, 4.496, 5.107], [8.251, 2.007, 2.575], [9.083, 10.107, 9.049], [8.905, 1.747, 10.538], [8.997, 4.035, 1.055], [4.295, 3.493, 0.096], [5.545, 8.672, 10.399], [0.112, 1.037, 7.573], [4.562, 8.423, 3.957], [5.652, 3.666, 5.556], [4.131, 6.959, 6.174], [5.053, 0.831, 10.297], [8.512, 6.015, 6.844], [1.864, 7.795, 7.301], [5.677, 5.704, 0.808], [7.388, 10.354, 0.446], [0.002, 3.79, 7.837], [6.541, 10.294, 8.521], [6.56, 7.88, 5.807], [2.546, 2.401, 5.587], [2.702, 9.471, 2.198], [10.023, 6.371, 9.041], [10.072, 10.281, 0.925], [7.463, 5.518, 9.325], [8.193, 7.351, 1.333], [0.279, 8.331, 2.294], [0.401, 3.83, 2.671], [2.146, 8.624, 4.762], [10.582, 9.125, 6.009], [4.733, 6.534, 8.86]], "Si": [[2.458, 4.037, 5.577], [8.898, 0.124, 10.536], [8.501, 1.626, 4.13], [1.634, 0.678, 8.297], [8.5, 6.431, 8.456], [5.234, 7.394, 5.03], [10.587, 4.261, 1.164], [1.573, 9.008, 6.227], [0.667, 6.57, 10.083], [5.122, 4.557, 4.236], [8.15, 2.656, 1.052], [9.168, 9.43, 5.277], [3.193, 0.907, 5.804], [6.072, 10.177, 10.099], [3.2, 9.321, 3.731], [5.383, 2.412, 10.015], [5.447, 4.132, 1.15], [7.895, 9.44, 8.136], [10.293, 4.198, 4.116]], "Ta": [[7.87, 6.51, 5.116], [9.761, 2.455, 6.87], [1.23, 9.49, 0.844], [6.167, 2.208, 6.588], [1.665, 3.793, 8.806], [3.175, 6.476, 7.712], [9.454, 7.218, 2.582], [6.214, 6.897, 9.976]]}}, "run_times": ["a learned potential's quench at 7 K/ps in LAMMPS, 4 melts to a run, 4 runs (397 to 403 atoms): 3,800 to 3,847 s each on 4 vCPUs (AMD EPYC).", "a learned potential's quench of 6 small cells in LAMMPS (80 atoms): 171 s on 4 vCPUs (AMD EPYC).", "r²SCAN relaxation, 6 runs (80 atoms): 41 to 79 s each on 16 vCPUs (AMD EPYC, Intel Xeon).", "r²SCAN single point, 6 runs (80 atoms): 5 to 16 s each on 16 vCPUs (AMD EPYC, Intel Xeon).", "HSE06 single point, 6 runs (80 atoms): 14 to 25 s each on 16 vCPUs (AMD EPYC, Intel Xeon)."]}